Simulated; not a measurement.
{"formula": "Cs7Au4At", "space_group": "Cm", "property": "Bader charges", "method": {"name": "r²SCAN, with Bader's analysis of the density", "program": "our DFT code", "known_error": "In our tests on over 100 crystals, our DFT code's and VASP's mean charges of an element differed by 0.01 e in the median, and by about 0.3 e at most, in perchlorates, where our DFT code's match a calculation with all the electrons."}, "notes": ["Sites are numbered by element in the order of the structure's list, and are given only where an element's atoms differ by 0.05 e or more.", "A Bader charge is not an oxidation state: in a salt it's usually smaller, and in an alloy it also counts how the atoms share the space.", "Our own script averages the atoms' charges, and gives any maximum of the density on a bond between two like atoms of a non-metal or metalloid to those atoms.", "Electrons between the atoms, as in an electride, count as an atom's unless the density has a maximum there.", "The values leave out spin–orbit coupling.", "The remaining notes are on the crystal's structure and ground state.", "Nearly all the compounds of At from which the hull is built are copies of like elements' compounds, so a missing competing phase is likelier than usual.", "Spin–orbit coupling, left out unless a result names it, is strong in At. In our r²SCAN tests it raised four astatides' formation energies by 0.2 eV per At atom, lowered KAtF₄'s by as much, and narrowed the astatides' gaps by up to 0.9 eV."], "structure": {"cell": {"a": 17.482, "b": 4.98, "c": 15.588, "beta": 106.14}, "sites": [["Cs", "2a", 0, 0, 0], ["Cs", "2a", 0.0527, 0, 0.2862], ["Cs", "2a", 0.2565, 0, 0.898], ["Cs", "2a", 0.3665, 0, 0.3941], ["Cs", "2a", 0.4957, 0, 0.6959], ["Cs", "2a", 0.6718, 0, 0.5477], ["Cs", "2a", 0.7616, 0, 0.1414], ["Au", "2a", 0.016, 0, 0.515], ["Au", "2a", 0.4088, 0, 0.131], ["Au", "2a", 0.619, 0, 0.9264], ["Au", "2a", 0.7094, 0, 0.3423], ["At", "2a", 0.8486, 0, 0.7596]], "relaxed_in": "r²SCAN", "starting_structure": "a guess, made by putting other elements into another crystal's structure, with its cell estimated from like compounds, by learned potentials and a fit to DFT's volumes"}, "values": {"mean_charges_e": {"Cs": 0.7, "Au": -1.01, "At": -0.84}, "charges_of_unlike_sites_e": {"Cs1": 0.71, "Cs2": 0.67, "Cs3": 0.72, "Cs4": 0.68, "Cs5": 0.74, "Cs6": 0.7, "Cs7": 0.64, "Au1": -1.01, "Au2": -1.04, "Au3": -0.96, "Au4": -1.02}, "mean_basin_volumes_Å3": {"Cs": 47.3, "Au": 57.2, "At": 70.9}}, "ground_state": {"method": "r²SCAN", "program": "our DFT code", "energy_above_hull_meV_per_atom": 55, "magnetic_order": "none"}, "notes_on_the_results": {"notes": ["The basins leave out 3% of the cell, where the density is under 0.001 electrons per bohr³."]}, "run_times": {"this_property": ["Our DFT code, r²SCAN single point with Bader charges (12 atoms, 160 k-points): 82 s on 16 vCPUs (Intel Xeon)."]}}